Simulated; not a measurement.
{"material": "amorphous Si₇₀Y₃₀ oxynitride with 40% N", "family": "silicate, aluminate and oxynitride glasses", "design": {"Al": 0, "Mg": 0, "Sr": 0, "La": 0, "Y": 30, "Sc": 0, "Ta": 0, "Ti": 0, "nitrogen": 40}, "nominal_atomic_percent": {"Si": 27.54, "Y": 11.8, "O": 36.39, "N": 24.26}, "method": "One small cell of this glass, which a learned potential quenched from the melt. r²SCAN in the DFT code relaxed the atoms without spin, in a cell whose volume the potential had set, and HSE06 was run on the result. A gap lies between a cell's highest filled and lowest empty levels at Γ, so tail and defect states count. The formation energy is from the elements' crystals and O₂ and N₂ molecules, with no correction. The quench is many orders of magnitude faster than any real melt's, and the glass has no hydrogen or pores, so a deposited film may be denser or lighter. This composition may crystallise, unmix or lose nitrogen when it is really melted.", "check_against_measurements": "None of these values has been checked against measurements.", "atoms_in_the_cell": {"N": 19, "O": 29, "Si": 22, "Y": 9}, "shows_crystalline_order": false, "formation_energy_ev_per_atom": -2.357, "r2scan_gap_ev": 3.108, "hse06_gap_ev": 3.972, "relaxation": {"converged": true, "steps": 15, "energy_change_ev": -0.18, "largest_force_left_ev_per_angstrom": 0.051}, "structure_from_the_learned_potential": {"cubic_cell_side_angstrom": 10.046, "positions_angstrom": {"N": [[5.037, 8.553, 8.986], [7.92, 6.701, 3.718], [2.626, 6.17, 4.64], [4.94, 0.734, 6.015], [6.392, 1.322, 8.468], [4.338, 6.635, 7.146], [2.431, 3.839, 8.986], [7.896, 8.874, 1.742], [8.829, 2.664, 7.931], [3.29, 4.06, 6.226], [8.707, 9.435, 4.257], [6.329, 8.236, 5.319], [0.523, 4.94, 7.183], [6.385, 2.801, 5.779], [7.644, 1.441, 2.779], [0.341, 8.524, 0.168], [5.654, 5.416, 5.032], [7.375, 3.188, 0.468], [2.733, 6.903, 9.432]], "O": [[8.649, 0.704, 9.947], [0.956, 8.098, 5.739], [7.448, 4.082, 3.372], [1.09, 5.763, 0.699], [6.17, 5.831, 9.917], [9.26, 1.907, 5.256], [8.373, 5.477, 1.303], [5.3, 2.859, 2.398], [2.5, 8.799, 7.821], [5.592, 9.89, 3.397], [3.862, 1.029, 9.08], [1.325, 2.427, 6.884], [0.18, 7.552, 2.975], [2.628, 0.912, 1.795], [8.082, 8.331, 9.023], [3.552, 4.951, 1.055], [2.447, 3.126, 2.986], [7.568, 0.268, 6.452], [5.336, 7.147, 2.935], [2.563, 7.597, 1.86], [3.706, 8.818, 5.128], [8.162, 5.175, 8.638], [9.957, 4.873, 3.448], [2.487, 1.049, 4.506], [0.239, 0.286, 7.224], [8.515, 7.685, 6.51], [0.299, 1.285, 3.002], [5.8, 0.356, 0.852], [8.224, 4.784, 6.058]], "Si": [[6.222, 6.858, 4.23], [6.903, 2.855, 2.18], [1.906, 1.572, 3.062], [1.504, 7.438, 0.597], [7.869, 8.931, 5.662], [8.526, 5.322, 2.894], [1.964, 3.94, 7.33], [6.882, 4.245, 5.246], [5.147, 9.451, 4.948], [9.03, 4.338, 7.511], [8.776, 9.106, 0.224], [3.802, 5.677, 5.815], [9.834, 1.757, 6.809], [8.978, 1.065, 3.864], [7.472, 4.886, 0.08], [6.713, 0.055, 2.205], [2.472, 5.237, 9.852], [3.658, 7.739, 8.204], [6.349, 1.384, 6.713], [8.733, 8.159, 3.079], [5.265, 0.214, 9.285], [7.826, 1.933, 9.244]], "Y": [[2.758, 0.561, 6.799], [3.645, 2.49, 0.706], [2.024, 5.248, 2.79], [4.294, 2.702, 4.661], [0.267, 8.316, 7.825], [4.695, 7.088, 0.956], [0.163, 6.2, 5.318], [6.621, 7.105, 7.909], [2.069, 8.463, 3.928]]}}, "structure_relaxed_by_dft": {"cubic_cell_side_angstrom": 10.046, "positions_angstrom": {"N": [[5.014, 8.546, 9.004], [7.93, 6.696, 3.737], [2.656, 6.161, 4.604], [4.964, 0.744, 6.008], [6.439, 1.271, 8.484], [4.326, 6.652, 7.14], [2.442, 3.835, 8.968], [7.908, 8.88, 1.751], [8.849, 2.658, 7.934], [3.3, 4.049, 6.211], [8.721, 9.422, 4.254], [6.317, 8.245, 5.31], [0.555, 4.915, 7.149], [6.357, 2.828, 5.895], [7.637, 1.441, 2.794], [0.337, 8.524, 0.156], [5.642, 5.449, 5.084], [7.395, 3.195, 0.44], [2.702, 6.904, 9.406]], "O": [[8.673, 0.731, 10.001], [0.926, 8.03, 5.728], [7.435, 4.089, 3.183], [1.08, 5.765, 0.682], [6.171, 5.81, 9.874], [9.283, 1.908, 5.248], [8.371, 5.575, 1.263], [5.307, 2.824, 2.347], [2.502, 8.824, 7.791], [5.582, 9.888, 3.391], [3.898, 1.029, 9.08], [1.337, 2.399, 6.886], [0.179, 7.539, 2.94], [2.63, 0.903, 1.796], [8.072, 8.398, 9.014], [3.521, 4.948, 1.037], [2.468, 3.121, 2.957], [7.567, 0.277, 6.417], [5.352, 7.103, 2.932], [2.569, 7.578, 1.853], [3.695, 8.843, 5.147], [8.255, 5.192, 8.687], [9.924, 4.864, 3.422], [2.516, 1.107, 4.512], [0.209, 0.272, 7.207], [8.497, 7.706, 6.529], [0.317, 1.255, 3.004], [5.82, 0.353, 0.86], [8.186, 4.851, 6.179]], "Si": [[6.24, 6.856, 4.229], [6.918, 2.861, 2.152], [1.919, 1.571, 3.064], [1.494, 7.442, 0.603], [7.869, 8.931, 5.65], [8.495, 5.311, 2.848], [1.985, 3.903, 7.314], [6.782, 4.32, 5.551], [5.131, 9.458, 4.943], [9.086, 4.337, 7.565], [8.79, 9.121, 0.232], [3.782, 5.684, 5.827], [9.845, 1.746, 6.799], [8.989, 1.058, 3.857], [7.491, 4.904, 0.073], [6.719, 0.057, 2.219], [2.444, 5.239, 9.832], [3.633, 7.746, 8.196], [6.358, 1.364, 6.745], [8.748, 8.148, 3.073], [5.281, 0.195, 9.31], [7.854, 1.928, 9.255]], "Y": [[2.791, 0.573, 6.805], [3.624, 2.501, 0.701], [1.983, 5.225, 2.765], [4.29, 2.696, 4.616], [0.269, 8.31, 7.819], [4.657, 7.022, 0.961], [0.058, 6.194, 5.29], [6.582, 7.164, 7.919], [2.088, 8.37, 3.952]]}}, "run_times": ["a learned potential's quench at 7 K/ps in LAMMPS, 4 melts to a run, 4 runs (399 atoms): 4,583 to 5,298 s each on 4 vCPUs (AMD EPYC).", "a learned potential's quench of 6 small cells in LAMMPS (79 atoms): 257 s on 4 vCPUs (AMD EPYC).", "r²SCAN relaxation, 6 runs (79 to 81 atoms): 21 to 107 s each on 16 vCPUs (AMD EPYC).", "r²SCAN single point, 6 runs (79 to 81 atoms): 6 to 12 s each on 16 vCPUs (AMD EPYC, Intel Xeon).", "HSE06 single point, 6 runs (79 to 81 atoms): 11 to 25 s each on 16 vCPUs (AMD EPYC)."]}